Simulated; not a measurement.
{"property": "how strain changes a point defect's energies", "host": "α-quartz", "formula": "SiO2", "defect": "C on a site of O paired with Zr on a site of Si", "symbol": "C_O–Zr_Si", "method": "Plane-wave PAW DFT, in a supercell of 144 sites with one k-point away from Γ, Gaussian smearing of 0.01 eV and no symmetry, at 0 K and without vibrations, dispersion or spin–orbit coupling. Each charge starts from its own lowest site, structure and spin, which a search of many sites, rebonded shapes and random moves had found in r²SCAN and HSE06, without strain and with an older build. HSE06 relaxed the atoms to 0.005 eV/Å without strain, and to 0.01 at each strain of the series. DD-r²SCAN and r²SCAN each moved the atoms again, without strain. Each method has its own lattice and elastic constants, and its cutoff's middle is 510 eV in HSE06, 570 eV in DD-r²SCAN and 570 eV in r²SCAN. DD-r²SCAN is a dielectric-dependent global hybrid on r²SCAN, whose 41.7% of exact exchange is the inverse of r²SCAN's optical permittivity. G₀W₀ gives only the slope of the host's gap, on r²SCAN's orbitals and lattice and among 4×4×2 k-points, and warned that its gap or screening isn't converged. Each relaxed cell was searched for lower electronic states. A strained one starts from the unstrained structure and magnetic order, so another form may come lower under strain. Dipoles come from the stress less the perfect supercell's, averaged over the defect's own symmetry. Charged formation energies have Kumagai and Oba's correction, with r²SCAN's static permittivity and its slope in the strain. Their dipoles take the band edge's own slope, in place of the program's estimated offset.", "known_error": "Against measurements, and as a share of their mean size, HSE06 missed the volumes of 12 dopants in Si, Ge, GaAs and diamond by 20% on average, the pressure shifts of 16 levels in Si, Ge, GaAs and InP by 19%, and the traceless dipoles of 6 defects in Si and diamond by 26%, with every clear sign right. Most of those levels' shifts are largely the band's own. No other host was checked, and so no oxide or nitride.", "definitions": "Strain and stress are positive in tension. The conventional cell's a lies along x and its b in the plane of x and y, and tensors are listed as xx, yy, zz, yz, xz and xy. The elastic dipole is minus the formation energy's slope in the strain, with the atoms' chemical potentials fixed. The relaxation volume is that energy's slope in the pressure, where 1 Å³ is 6.24 meV/GPa. It's the crystal's change of volume at a fixed number of sites. An atom's listed neighbours are only its nearest, and may leave out bonds that are over about a tenth longer. A charged defect's values depend on where its electrons go, and have the Fermi level tied to the valence band's top unless they name the conduction band. Where a strain splits either edge, dipoles and slopes take its mean, while the series takes the highest valence state and the lowest conduction one. Under biaxial strain the crystal is a film on the named plane with a free face, and under uniaxial stress a bar along the named direction with free sides, both by linear elasticity. Slopes are for the printed orientation under each equivalent plane or direction. The series takes at each sign the one that lowers the energy most, as if the defect could turn. The values hold only for the printed form and its copies under the host's symmetry. Any form on an unlike site or along an unlike bond wasn't strained, though it can lie close in energy and have slopes of the other sign.", "notes": ["In this host relaxation volumes, and the slopes that follow from them, can depend on the supercell's size. In r²SCAN a larger supercell changed 5 of 14 tested states' relaxation volumes in this host by 12 to 26%.", "A charged state's volume from the pressure series' energies is rough in this host. A level that involves a strongly relaxed state can depend on the cell. ", "At the charge +2: In the search its energy depended noticeably on the supercell's size.", "By the search it can also take the charge -2, -1, 0, +1, +3 and +4, at which it wasn't strained.", "In HSE06 even the far atoms around the charge +2 moved by a mean 0.12 Å, so its dipole probably depends on the supercell.", "In HSE06 the relaxation volume of the charge +2 is 1.3 Å³ by the energies at the two pressures, against 3.5 by the stress, so it's unsure or changes quickly with the volume."], "host_crystal": {"space_group": "P3_221", "a_b_c_Å": {"HSE06": [4.982, 4.982, 5.467], "DD-r²SCAN": [4.904, 4.904, 5.392], "r²SCAN": [4.919, 4.919, 5.416]}, "volume_per_atom_Å3": {"HSE06": 13.06, "DD-r²SCAN": 12.48, "r²SCAN": 12.61}, "bulk_modulus_GPa": {"HSE06": 32, "DD-r²SCAN": 36, "r²SCAN": 38}, "elastic_constants_in_HSE06_GPa": {"C11": 87, "C12": -3, "C13": 7, "C14": 20, "C24": -20, "C33": 94, "C44": 55, "C56": 20, "C66": 45}, "band_gap_eV": {"HSE06": 7.7, "DD-r²SCAN": 10.63, "r²SCAN": 6.61}, "gap_under_pressure_meV_per_GPa": {"HSE06": 105.0, "DD-r²SCAN": 129.0, "r²SCAN": 93.1, "G₀W₀": 77.2}, "dipole_to_add_per_unit_charge_for_the_conduction_band_in_HSE06_eV": [3.5, 3.5, 3.0, 0.0, 0.0, 0.0]}, "states": [{"charge": 2, "net_spin_μB": 0, "structure_in_HSE06": {"point_group_within_0.1_Å": "1", "in_words": "One C lies between the sites, with 1 O at 1.26 Å. One Zr lies between the sites, with 2 O at 1.87 to 1.92 Å, 1 C at 2.26 Å and 2 O at 2.31 to 2.34 Å. One O lies between the sites, with 1 C at 1.26 Å and 1 Si at 1.75 Å. A site of O, which in the perfect crystal has 2 neighbours at a mean 1.61 Å, is empty, with 1 Si at 1.74 Å from its middle. A site of O, which in the perfect crystal has 2 neighbours at a mean 1.61 Å, is empty, with 1 Si at 1.82 Å from its middle. A site of Si, which in the perfect crystal has 4 neighbours at a mean 1.61 Å, is empty, with 1 O at 2.02 Å from its middle. In all, the count of empty sites is 4, and that of guests and atoms off their own sites 5. The host's other largest moves are O by 0.59 Å, O by 0.46 Å, Si by 0.42 Å and O by 0.40 Å.", "nearest_atoms_Å": ["O 0.51 0.93 -1.40", "O -1.04 1.42 0.96", "Zr -1.25 0.58 -0.69", "C -0.22 -1.34 -0.09", "O 0.56 -1.24 0.90", "Si -0.71 -2.55 -1.51", "Si 1.48 -2.31 1.94", "O -1.91 -1.63 -2.25", "O -1.94 1.98 -2.39", "O -3.56 0.83 -0.89", "O 0.49 2.91 -2.98", "O -2.92 -3.14 -4.35"]}, "Bader_charges_and_volumes_in_HSE06": "C -0.05 e and 12.9 Å³; Zr +2.59 e and 12.0 Å³; O -1.33 e and 15.9 Å³; the perfect host's O -1.68 e and 18.2 Å³; the perfect host's Si +3.35 e and 2.7 Å³", "elastic_dipole_eV": {"HSE06": [-7.4, 12.5, -3.9, -3.1, -8.9, -9.4], "DD-r²SCAN": [-6.9, 12.8, -3.5, -4.1, -8.9, -11.1], "r²SCAN": [-5.2, 12.5, -1.9, -3.3, -8.1, -10.9]}, "relaxation_volume_Å3": {"HSE06": 3.5, "DD-r²SCAN": 5.0, "r²SCAN": 9.0}, "relaxation_volume_with_the_Fermi_level_at_the_conduction_band_Å3": {"HSE06": 37.1, "DD-r²SCAN": 46.4, "r²SCAN": 38.8}, "slopes_of_the_formation_energy": {"meV_per_%_of_biaxial_strain": {"(0 0 1)": {"HSE06": -57, "DD-r²SCAN": -65, "r²SCAN": -78}}, "meV_per_%_of_strain_under_uniaxial_stress": {"[1 0 0]": {"HSE06": 65, "DD-r²SCAN": 68, "r²SCAN": 59}, "[1 1 0]": {"HSE06": -18, "DD-r²SCAN": 3, "r²SCAN": 7}, "[0 1 0]": {"HSE06": -129, "DD-r²SCAN": -154, "r²SCAN": -163}}}}], "agreement_of_the_methods": "Each of the defect's volumes and slopes has 3 methods. Of the 6 that aren't close to zero, they differ on the sign of 1 (the uniaxial slope for the charge +2 on [1 1 0]), and their range is a median 24% of the largest size.", "series_in_HSE06": {"hydrostatic_pressure": {"volume_change_%": [-1.5, 0.0, 1.5], "pressure_GPa": [0.52, 0.0, -0.45], "band_gap_eV": [7.754, 7.702, 7.649], "charge_+2": {"change_in_formation_energy_meV": [10, 0, 2], "the_same_at_the_conduction_band_meV": [113, 0, -105], "mean_distance_from_C_to_its_1_nearest_O_Å": [1.26, 1.261, 1.262], "mean_distance_from_Zr_to_its_2_nearest_O_Å": [1.895, 1.893, 1.89]}}, "biaxial_strain_on_(0 0 1)": {"strain_%": [-2.0, -1.0, 0.0, 1.0, 2.0], "stress_GPa": [-1.82, -0.88, 0.0, 0.78, 1.53], "volume_change_per_unit_strain": 1.85, "band_gap_eV": [7.834, 7.768, 7.702, 7.633, 7.55], "rise_of_the_valence_top_beyond_its_mean_slope_meV": [-1, -1, 0, 4, 21], "charge_+2": {"change_in_formation_energy_meV": [110, 53, 0, -46, -55], "the_same_at_the_conduction_band_meV": [373, 184, 0, -185, -360], "mean_distance_from_C_to_its_1_nearest_O_Å": [1.26, 1.26, 1.261, 1.262, 1.263], "mean_distance_from_Zr_to_its_2_nearest_O_Å": [1.902, 1.897, 1.893, 1.888, 1.885]}}, "uniaxial_stress_along_[1 0 0]_unless_another_is_named": {"strain_%": [-1.0, 0.0, 1.0], "stress_GPa": [-0.8, 0.0, 0.8], "volume_change_per_unit_strain": 0.89, "band_gap_eV": [7.733, 7.702, 7.657], "rise_of_the_valence_top_beyond_its_mean_slope_meV": [0, 0, 13], "charge_+2": {"direction": ["[1 0 0]", null, "[0 1 0]"], "change_in_formation_energy_meV": [-64, 0, -103], "the_same_at_the_conduction_band_meV": [-3, 0, -194], "mean_distance_from_C_to_its_1_nearest_O_Å": [1.26, 1.261, 1.261], "mean_distance_from_Zr_to_its_2_nearest_O_Å": [1.894, 1.893, 1.893]}}}, "run_times": ["HSE06 relaxation and search for lower states of the perfect supercell, in the DFT code (144 atoms): 24 s on one H200.", "HSE06 relaxation and search for lower states, in the DFT code (144 atoms): 28 s on one H100.", "HSE06 relaxations and searches for lower states under strain of the perfect supercell, in the DFT code (144 atoms): 37 s on one H100.", "HSE06 relaxations and searches for lower states under strain of the perfect supercell, in the DFT code, 3 runs (144 atoms): 38 to 68 s each on one H200.", "HSE06 relaxations and searches for lower states under strain, in the DFT code (144 atoms): 208 s on one H100.", "DD-r²SCAN relaxation and search for lower states of the perfect supercell, in the DFT code (144 atoms): 47 s on one H200.", "DD-r²SCAN relaxation and search for lower states, in the DFT code (144 atoms): 111 s on one H100.", "r²SCAN relaxation and search for lower states of the perfect supercell, in the DFT code (144 atoms): 97 s on 8 vCPUs (AMD EPYC).", "r²SCAN relaxation and search for lower states, in the DFT code (144 atoms): 1,020 s on 8 vCPUs (AMD EPYC 9755)."]}